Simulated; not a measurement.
{"formula": "Na2HfBr6", "space_group": "P-31m", "property": "effective masses", "method": {"name": "r²SCAN+rVV10 without spin–orbit coupling or phonons, as the bare bands' conductivity masses, averaged over each edge's carriers at 300 K", "program": "The DFT code and BoltzTraP2 26.3.1"}, "notes": ["A carrier's mass is the harmonic mean over directions.", "The distance to the next band is the least at one k-point, among the states within 0.1 eV of the edge.", "Coordinates of k are in the reciprocal axes of the conventional cell.", "The remaining notes are on the crystal's structure and ground state.", "The gap of a halide in r²SCAN+rVV10 is typically 25 to 35% too narrow, by our tests.", "With spin–orbit coupling a gap in r²SCAN+rVV10 is usually too narrow, so it needn't be nearer the real one than the gap without."], "caution": "Some of these results are doubtful; see the notes after them.", "values": {"electron_mass_mₑ": 3.7, "electron_masses_by_direction_mₑ": {"in the ab plane": 2.8, "along c": 10}, "electron_density_of_states_mass_mₑ": 10, "effective_density_of_conduction_states_at_300_K_per_cm3": 8.3e+20, "conduction_bottom_at": "near k = (0.47, 0.07, 0.38)", "distance_to_the_next_conduction_band_eV": 0.0, "hole_mass_mₑ": 1.3, "hole_masses_by_direction_mₑ": {"in the ab plane": 4.5, "along c": 0.51}, "hole_density_of_states_mass_mₑ": 2.3, "effective_density_of_valence_states_at_300_K_per_cm3": 8.9e+19, "valence_top_at": "Γ", "distance_to_the_next_valence_band_eV": 0.19}, "structure": {"cell": {"a": 7.066, "c": 6.297}, "sites": [["Na", "2c", "1/3", "2/3", 0], ["Hf", "1a", 0, 0, 0], ["Br", "6k", 0.3009, 0, 0.2435]], "relaxed_in": "r²SCAN+rVV10", "starting_structure": "a guess, made by putting other elements into another crystal's structure, and relaxing or resizing it with learned potentials"}, "ground_state": {"method": "r²SCAN+rVV10", "program": "dft", "energy_above_hull_meV_per_atom": 0, "magnetic_order": "none"}, "notes_on_the_results": {"notes": ["The remaining notes are on the crystal's structure and ground state.", "Learned potentials relaxed some other structures of this formula and put them higher, and DFT didn't calculate them, so one may still be lower."], "on_the_method": {"known_error": "We have no test on bands as narrow as its electrons', whose masses depend strongly on the functional, and whose real carriers often hop as small polarons, while in our tests the holes' masses of nine semiconductors were 13% off HSE06's."}}, "run_times": {"this_property": ["r²SCAN+rVV10 single point with band energies, 2 runs (9 atoms, 4×4×4 k-mesh): 9 s (bands at 1 k-point) and 11 s (bands at 37 k-points) on 4 vCPUs (AMD EPYC).", "r²SCAN+rVV10 single point with band energies, 4 runs (9 atoms, 4×4×4 k-mesh): from 7 s (bands at 138 k-points) to 15 s (bands at 320 k-points) on 16 vCPUs, summing to 43 s.", "BoltzTraP2, band interpolation and Boltzmann transport (9 atoms, 9 bands, 358 irreducible k-points): 6 s on 4 vCPUs (Intel Xeon).", "Together these used 13 vCPU-minutes."]}}